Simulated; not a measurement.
{"series": "Adsorption of RuCp2 on hydroxylated HfO₂", "what_changes": "its form and face", "about": "These values are gathered from the members' own records, and the series may have further members that aren't given here. A pair of members is compared in the methods that have both. The methods disagree on it if two put it in opposite orders, each by more than any stated margin, and it's otherwise too close to tell if one is within that margin. Signs are counted likewise. A percentage is null where the mean size is within the margin. Agreement between methods doesn't show that they're right.", "quantities": [{"quantity": "adsorption energy, in eV", "methods_and_checks": ["Plane-wave PAW DFT, with one adsorbate in a periodic slab's cell. A learned potential proposed the poses, r²SCAN+rVV10 relaxed the best, and the other functionals took its lowest structure, which they relaxed again on metals and left as it was elsewhere, so another form may be lower in them. Each value is for the lowest structure found in which the adsorbate stays whole, counted from the clean slab and the free adsorbate, and is negative for binding. A member that reacted in every start, or in effect in its lowest structure, is missing. Reactions weren't searched for and no barrier was calculated, so a member with no remark on a lower product may be only metastable too. Members can also differ in their cell, as each one's coverage shows, and unlike surfaces in their slab's thickness and in how fully they're ended."], "members": [{"member": "hydroxylated monoclinic HfO₂(-111), with 2.3 terminal OH and 2.3 bridging OH per nm²", "note": "0.8 per nm²; C bonded to the surface's Hf at 2.86 Å; its class is unchecked against measurements", "r²SCAN+rVV10": -0.82, "rev-vdW-DF2": -0.6, "RPBE-D3": -0.66, "HSE06-D3": -0.9, "ωB97M-V": -0.85}, {"member": "hydroxylated monoclinic HfO₂(001), with 7.6 bridging OH per nm²", "note": "0.9 per nm²; no bond to the surface; its class is unchecked against measurements", "r²SCAN+rVV10": -0.75, "rev-vdW-DF2": -0.6, "RPBE-D3": -0.74, "HSE06-D3": -0.88, "ωB97M-V": -0.81}, {"member": "amorphous HfO₂ with 6.7 OH per nm²", "note": "0.8 per nm²; no bond to the surface, reaching below the outermost atoms; its class is unchecked against measurements", "r²SCAN+rVV10": -1.05, "rev-vdW-DF2": -0.86, "RPBE-D3": -1.1, "HSE06-D3": -1.22, "ωB97M-V": -1.14}], "agreement": {"margin": 0.05, "all methods": {"on_each_member's_sign": {"agree": 3, "disagree": 0}, "on_each_pair's_order": {"agree": 2, "disagree": 1}}, "rev-vdW-DF2 against r²SCAN+rVV10": {"on_each_member's_sign": {"agree": 3, "disagree": 0}, "on_each_pair's_order": {"agree": 2, "disagree": 0, "too_close_to_tell": 1}, "mean_difference": 0.187, "mean_absolute_difference_as_percent_of_the_mean_size": 21.4, "mean_absolute_difference_in_changes_between_members_as_percent_of_their_mean_size": 23.3}, "RPBE-D3 against r²SCAN+rVV10": {"on_each_member's_sign": {"agree": 3, "disagree": 0}, "on_each_pair's_order": {"agree": 2, "disagree": 1}, "mean_difference": 0.04, "mean_absolute_difference_as_percent_of_the_mean_size": 8.4, "mean_absolute_difference_in_changes_between_members_as_percent_of_their_mean_size": 70.0}, "HSE06-D3 against r²SCAN+rVV10": {"on_each_member's_sign": {"agree": 3, "disagree": 0}, "on_each_pair's_order": {"agree": 2, "disagree": 0, "too_close_to_tell": 1}, "mean_difference": -0.127, "mean_absolute_difference_as_percent_of_the_mean_size": 14.5, "mean_absolute_difference_in_changes_between_members_as_percent_of_their_mean_size": 30.0}, "ωB97M-V against r²SCAN+rVV10": {"on_each_member's_sign": {"agree": 3, "disagree": 0}, "on_each_pair's_order": {"agree": 2, "disagree": 0, "too_close_to_tell": 1}, "mean_difference": -0.06, "mean_absolute_difference_as_percent_of_the_mean_size": 6.9, "mean_absolute_difference_in_changes_between_members_as_percent_of_their_mean_size": 20.0}}}]}